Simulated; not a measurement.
{"material": "P-3m1 HfSe₂(0001) on Pmn2₁ Ag₃PS₄(010)", "family": "junctions of semiconductors and insulators", "design": {"substrate": "Ag3PS4", "film": "HfSe2", "fit": 1}, "method": "One abrupt interface between two stoichiometric slabs in vacuum, at 0 K, with the film strained to the substrate. Indices are on the axes of each space group's standard setting. Each crystal was relaxed beforehand in r²SCAN+rVV10 in VASP. The learned potential PET-MAD ranked its faces and endings, and with D3 chose the arrangement, and but for magnetic metals and some other magnets set the film's thinning and inner displacements and each slab's far face, which DFT holds as they are. r²SCAN+rVV10 in our DFT code (PAW, 480 eV, dipole correction) relaxed up to 6 Å on each side of the interface, and the same atoms of each slab alone, for up to three pairs of endings. The values are those of the pair with the highest work of separation less the cost of its two cuts, which is the potential's less what the bare slabs gain in DFT. Band edges are those of the unstrained bulk crystals in HSE06, plus any spin–orbit shift from r²SCAN in VASP, lined up by the atoms' potentials in each slab's middle, and followed to the interface along any field there.", "check_against_measurements": {"summary": "The valence offsets were compared with published measurements on 103 pairs, whatever face was measured, and the conduction offsets on 40, many of them derived from measured gaps. They were 0.91 and 0.93 eV off (root mean square). Half of the valence offsets were within 0.38 eV, but 19 missed by over 1 eV, and the worst by 3.9 eV. Sorted afterwards, those with a face that is said to be made neutral by a partly filled plane, or with a warning of a field, did no better than predicting no change, and those with a gap of over 6 eV were about 1.2 eV off. The work and the dipole are unchecked. About a fifth of the library was added after this comparison: most of its magnets, ordered alloys and semimetals, every crystal of over 24 atoms, and those with Pr, Nd or a noble gas.", "properties": {"valence offset": {"bar": "missed, with a mean error in a change of 0.92 eV, against a bar of 0.35 and 1.76 for predicting no change", "least_change_taken_as_resolved": "0.95 eV"}, "conduction offset": {"bar": "missed, with a mean error in a change of 0.70 eV, against a bar of 0.35 and 1.42 for predicting no change", "least_change_taken_as_resolved": "0.95 eV"}}}, "warnings": ["Nothing tests how far the two crystals would react in time, or whether this interface could be grown. Other faces, endings or oxygen contents can give very different values."], "substrate": {"formula": "Ag3PS4", "space_group": "Pmn2_1", "lattice_lengths_A": [7.557, 6.855, 6.489], "face": "(010)", "cells_in_the_ending": 1, "outer_planes_before_relaxing": "S₂, Ag₂ at 0.3 Å, PS at 1.0 Å, Ag at 1.4 Å", "on_the_relaxed_bare_face": "each element's outermost atom lies at a depth of 0.0 Å for S, 1.0 Å for Ag and 1.0 Å for P", "hse06_gap_eV": 2.3, "r2scan_rvv10_gap_without_spin_orbit_coupling_eV": 1.55, "spin_orbit_coupling_included": true, "bare_ionisation_energy_eV": 6.17, "bare_electron_affinity_eV": 3.88}, "film": {"formula": "HfSe2", "space_group": "P-3m1", "lattice_lengths_A": [3.755, 3.755, 6.19], "face": "(0001)", "cells_in_the_ending": 1, "outer_planes_before_relaxing": "Se, Hf at 1.6 Å", "on_the_relaxed_bare_face": "each element's outermost atom lies at a depth of 0.0 Å for Se and 1.6 Å for Hf", "note": "The lattice lengths are the unstrained crystal's, and the bare levels the strained film's.", "hse06_gap_eV": 1.0, "r2scan_rvv10_gap_without_spin_orbit_coupling_eV": 0.78, "spin_orbit_coupling_included": true, "bare_ionisation_energy_eV": 5.88, "bare_electron_affinity_eV": 4.88}, "fit": "4 cells of HfSe₂(0001) on 1 of Ag₃PS₄(010), with [1-100] along [001], in 49.0 Å² and 112 atoms; the film is strained by +0.6% and −0.2% in the plane and +0.1% along its normal", "values": {"valence_offset_eV": 0.02, "conduction_offset_eV": -1.28, "work_of_separation_J_per_m2": 0.28, "shortest_distance_across_A": 3.38, "interface_dipole_eV": -0.27, "alignment": "between types I and II, as the two valence edges are nearly level"}, "standard_errors": {}, "definitions": {"valence_offset_eV": "The film's valence edge less the substrate's.", "conduction_offset_eV": "The film's conduction edge less the substrate's.", "work_of_separation_J_per_m2": "The energy to part the interface into two relaxed slabs, with the film still strained.", "shortest_distance_across_A": "The shortest distance between an atom of the substrate and one of the film.", "interface_dipole_eV": "How far joining raises the film's levels against the substrate's, from where a common vacuum level puts them."}, "search": ["the learned potential PET-MAD, with D3's dispersion, relaxed 32 placings, and has a work of separation of 0.28 J/m² for this one", "Ag₃PS₄ ends, before relaxing and in one cell of its face, in S₂, Ag₂ at 0.3 Å, PS at 1.0 Å, Ag at 1.4 Å", "HfSe₂ ends, before relaxing and in one cell of its face, in Se, Hf at 1.6 Å"], "other_endings": [], "bonding": "shortest distance across 3.38 Å (Se–S, the film's atom first); contacts within 1.17 times their covalent radii and 0.7 Å of both atoms' shortest: none", "structure": {"cell_A": [[6.489, 0.0, 0.0], [0.0, 7.557, 0.0], [0.0, 0.0, 64.0]], "symbols": "S S Ag Ag P S Ag S S Ag S P Ag Ag S S S S Ag Ag P S Ag S S Ag S P Ag Ag S S S S Ag Ag P S Ag S S Ag S P Ag Ag S S S S Ag Ag P S Ag S S Ag S P Ag Ag S S Se Hf Se Se Hf Se Se Hf Se Se Hf Se Se Hf Se Se Hf Se Se Hf Se Se Hf Se Se Hf Se Se Hf Se Se Hf Se Se Hf Se Se Hf Se Se Hf Se Se Hf Se Se Hf Se", "substrate_atoms": 64, "positions_from_the_learned_potential_A": [[6.06, 2.12, 7.0], [6.06, 5.45, 7.0], [3.85, 1.74, 7.97], [3.85, 5.8, 7.99], [0.17, 3.78, 8.04], [2.23, 3.77, 8.04], [6.32, 0.01, 8.46], [2.49, 7.56, 9.05], [5.78, 3.78, 9.93], [3.12, 3.78, 10.43], [5.47, 7.55, 10.87], [3.42, 7.56, 10.89], [0.33, 2.18, 11.54], [0.33, 5.37, 11.55], [2.78, 1.68, 11.9], [2.78, 5.88, 11.9], [6.02, 2.1, 14.03], [6.02, 5.45, 14.03], [3.58, 1.69, 14.35], [3.58, 5.87, 14.35], [0.17, 3.78, 15.06], [2.21, 3.78, 15.07], [6.47, 0.0, 15.39], [2.55, 0.0, 15.87], [5.79, 3.78, 16.92], [3.22, 3.78, 17.4], [5.45, 0.0, 17.72], [3.41, 0.0, 17.73], [0.34, 2.09, 18.44], [0.34, 5.47, 18.44], [2.78, 1.68, 18.76], [2.78, 5.88, 18.76], [6.02, 2.1, 20.89], [6.02, 5.45, 20.89], [3.58, 1.69, 21.2], [3.58, 5.87, 21.2], [0.17, 3.78, 21.91], [2.21, 3.78, 21.93], [6.47, 0.0, 22.25], [2.55, 0.0, 22.73], [5.79, 3.78, 23.77], [3.22, 3.78, 24.25], [5.45, 0.0, 24.57], [3.41, 0.0, 24.59], [0.34, 2.09, 25.29], [0.34, 5.47, 25.29], [2.78, 1.68, 25.61], [2.78, 5.88, 25.61], [6.02, 2.1, 27.74], [6.02, 5.45, 27.74], [3.59, 1.63, 28.08], [3.59, 5.92, 28.09], [0.17, 3.78, 28.76], [2.21, 3.77, 28.75], [6.37, 7.55, 29.19], [2.51, 7.55, 29.6], [5.72, 3.78, 30.61], [3.04, 3.78, 31.15], [5.44, 7.55, 31.54], [3.37, 0.0, 31.49], [0.46, 2.05, 31.91], [0.47, 5.49, 31.9], [2.79, 1.68, 32.52], [2.79, 5.88, 32.52], [2.36, 1.9, 57.0], [1.28, 0.0, 55.45], [3.45, 0.01, 53.91], [2.38, 1.9, 50.81], [1.3, 0.01, 49.26], [3.46, 0.0, 47.71], [2.38, 1.9, 44.62], [1.3, 0.01, 43.06], [3.46, 0.0, 41.51], [2.37, 1.9, 38.4], [1.31, 0.0, 36.85], [3.49, 0.01, 35.37], [2.36, 5.68, 57.0], [1.28, 3.78, 55.45], [3.45, 3.79, 53.91], [2.38, 5.67, 50.81], [1.3, 3.78, 49.26], [3.46, 3.78, 47.71], [2.38, 5.67, 44.62], [1.3, 3.78, 43.06], [3.46, 3.78, 41.51], [2.37, 5.67, 38.4], [1.31, 3.78, 36.85], [3.48, 3.79, 35.32], [5.6, 3.79, 57.0], [4.53, 1.89, 55.45], [0.2, 1.9, 53.91], [5.62, 3.78, 50.81], [4.54, 1.9, 49.26], [0.22, 1.89, 47.71], [5.62, 3.78, 44.62], [4.54, 1.9, 43.06], [0.22, 1.89, 41.51], [5.65, 3.79, 38.42], [4.56, 1.9, 36.89], [0.22, 1.9, 35.28], [5.6, 0.01, 57.0], [4.53, 5.67, 55.45], [0.2, 5.68, 53.91], [5.62, 0.01, 50.81], [4.54, 5.67, 49.26], [0.22, 5.67, 47.71], [5.62, 0.01, 44.62], [4.54, 5.67, 43.06], [0.22, 5.67, 41.51], [5.65, 0.01, 38.42], [4.55, 5.67, 36.89], [0.22, 5.67, 35.28]], "relaxed_positions_A": [[6.06, 2.12, 7.0], [6.06, 5.45, 7.0], [3.85, 1.74, 7.97], [3.85, 5.8, 7.99], [0.17, 3.78, 8.04], [2.23, 3.77, 8.04], [6.32, 0.01, 8.46], [2.49, 7.56, 9.05], [5.78, 3.78, 9.93], [3.12, 3.78, 10.43], [5.47, 7.55, 10.87], [3.42, 7.56, 10.89], [0.33, 2.18, 11.54], [0.33, 5.37, 11.55], [2.78, 1.68, 11.9], [2.78, 5.88, 11.9], [6.02, 2.1, 14.03], [6.02, 5.45, 14.03], [3.58, 1.69, 14.35], [3.58, 5.87, 14.35], [0.17, 3.78, 15.06], [2.21, 3.78, 15.07], [6.47, 0.0, 15.39], [2.55, 0.0, 15.87], [5.79, 3.78, 16.92], [3.22, 3.78, 17.4], [5.45, 0.0, 17.72], [3.41, 0.0, 17.73], [0.34, 2.09, 18.44], [0.34, 5.47, 18.44], [2.78, 1.68, 18.76], [2.78, 5.88, 18.76], [6.02, 2.1, 20.89], [6.02, 5.45, 20.89], [3.58, 1.69, 21.2], [3.58, 5.87, 21.2], [0.17, 3.78, 21.91], [2.21, 3.78, 21.93], [6.47, 0.0, 22.25], [2.55, 0.0, 22.73], [5.79, 3.78, 23.77], [3.22, 3.78, 24.25], [5.45, 0.0, 24.57], [3.41, 0.0, 24.59], [0.34, 2.09, 25.29], [0.34, 5.47, 25.29], [2.78, 1.68, 25.61], [2.78, 5.88, 25.61], [6.02, 2.1, 27.74], [6.02, 5.45, 27.74], [3.58, 1.65, 28.07], [3.58, 5.91, 28.07], [0.16, 3.78, 28.76], [2.2, 3.78, 28.76], [6.39, 7.56, 29.17], [2.52, 7.56, 29.6], [5.71, 3.78, 30.61], [3.06, 3.78, 31.14], [5.44, 7.56, 31.53], [3.37, 0.0, 31.49], [0.48, 2.03, 31.85], [0.48, 5.52, 31.85], [2.8, 1.69, 32.52], [2.8, 5.87, 32.52], [2.36, 1.9, 57.01], [1.29, 0.0, 55.46], [3.45, 0.01, 53.91], [2.38, 1.9, 50.82], [1.3, 0.01, 49.27], [3.47, 0.0, 47.71], [2.38, 1.9, 44.62], [1.3, 0.01, 43.07], [3.47, 0.0, 41.52], [2.38, 1.9, 38.42], [1.33, 0.01, 36.86], [3.51, 0.01, 35.36], [2.36, 5.68, 57.01], [1.29, 3.78, 55.46], [3.45, 3.79, 53.91], [2.38, 5.67, 50.82], [1.3, 3.79, 49.27], [3.47, 3.78, 47.71], [2.38, 5.67, 44.62], [1.3, 3.79, 43.07], [3.47, 3.78, 41.52], [2.38, 5.67, 38.42], [1.32, 3.79, 36.85], [3.5, 3.78, 35.32], [5.61, 3.79, 57.01], [4.53, 1.89, 55.46], [0.21, 1.9, 53.91], [5.62, 3.79, 50.82], [4.55, 1.9, 49.27], [0.22, 1.89, 47.71], [5.62, 3.79, 44.62], [4.55, 1.9, 43.07], [0.22, 1.89, 41.52], [5.65, 3.78, 38.43], [4.56, 1.89, 36.89], [0.23, 1.9, 35.29], [5.61, 0.01, 57.01], [4.53, 5.67, 55.46], [0.21, 5.68, 53.91], [5.62, 0.01, 50.82], [4.55, 5.67, 49.27], [0.22, 5.67, 47.71], [5.62, 0.01, 44.62], [4.55, 5.67, 43.07], [0.22, 5.67, 41.52], [5.66, 0.01, 38.43], [4.56, 5.68, 36.89], [0.23, 5.68, 35.29]], "largest_force_eV_per_A": 0.03}, "run_times": ["structure search with the learned potential PET-MAD and D3 (112 atoms): 157 s on 16 vCPUs (AMD EPYC).", "r²SCAN+rVV10 potentials and edges of a bulk crystal in our DFT code, 2 runs (3 to 16 atoms): 3 to 18 s each on 16 vCPUs (AMD EPYC, Intel Xeon).", "HSE06 band edges of a bulk crystal in our DFT code, 2 runs (3 to 16 atoms): 6 to 8 s each on 16 vCPUs (AMD EPYC).", "r²SCAN+rVV10 relaxation of a slab in our DFT code, 3 runs (48 to 112 atoms): 46 to 220 s each on 16 vCPUs (AMD EPYC).", "r²SCAN+rVV10 single point of a slab in our DFT code, 3 runs (48 to 112 atoms): 34 to 410 s each on 16 vCPUs (AMD EPYC, Intel Xeon)."]}